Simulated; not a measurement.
{"formula": "KAl(CO3)2", "space_group": "R-3", "property": "phonon spectrum", "method": {"name": "harmonic phonons by finite displacements in r²SCAN", "program": "The DFT code for the forces and phonopy 4.13 for the interpolation, with our own scripts for the force constants and sums", "known_error": "In our tests of r²SCAN on insulators without moments, the highest optical frequency at Γ, without any longitudinal shift, was typically 1.3% from the measured one (91 crystals) and the entropy at 298 K 1.2% (62), with nine in ten within about 6 and 4%, but one soft polar mode was 30% too low."}, "notes": ["The force constants are from frozen waves at 8 distinct wavevectors, on a superlattice that is at least 16 Å across.", "The LO–TO splitting is from Born charges and ε∞ found by perturbation theory with r²SCAN.", "The optical frequencies at Γ are without the shift of the longitudinal modes.", "The sums over the modes are given whether or not the crystal survives to each temperature, and leave out anharmonicity and thermal expansion.", "An instability between the calculated wavevectors could be missed, as could a weak one to a uniform strain.", "The Debye temperature is that of a Debye spectrum with the same mean frequency, and can lie far from the usual one, which rests on the sound waves.", "The dispersion's lines are in the reciprocal axes of the conventional cell, and run from Γ up to the wave that doubles the primitive cell. A point with * is interpolated, which is least sure for the lowest branches, and can make a real mode imaginary. At ζ = 0 the longitudinal modes have their shift for that direction.", "Wavevectors q are in the reciprocal axes of the conventional cell.", "The remaining notes are on the crystal's structure and ground state.", "The gap in r²SCAN is typically 20 to 30% too narrow, by our tests."], "values": {"has_imaginary_modes": false, "highest_frequency_cm-1": 1606, "optical_frequencies_at_gamma_cm-1": [129, 129, 165, 171, 171, 239, 284, 287, 287, 341, 341, 384, 437, 437, 488, 726, 726, 739, 739, 868, 873, 1147, 1148, 1437, 1437, 1452, 1452], "highest_longitudinal_frequency_at_gamma_cm-1": 1606, "frequencies_at_zone_boundary_cm-1": {"q = (0, 0, 3/2)": [61, 61, 97, 104, 104, 175, 175, 180, 241, 274, 290, 290, 337, 337, 391, 439, 439, 538, 726, 726, 740, 740, 875, 891, 1149, 1149, 1431, 1431, 1459, 1459], "q = (0, 1/2, 1)": [94, 111, 121, 151, 166, 194, 212, 236, 257, 271, 319, 325, 331, 337, 409, 434, 442, 503, 707, 725, 736, 737, 867, 870, 1132, 1141, 1426, 1476, 1492, 1590], "q = (1/2, 0, 1/2)": [106, 108, 131, 149, 175, 175, 213, 237, 264, 269, 318, 324, 331, 332, 408, 433, 443, 495, 707, 726, 734, 740, 868, 869, 1132, 1140, 1430, 1486, 1497, 1588]}, "dispersion_cm-1": {"(ζ, 0, 0)": {"ζ = 0": [0, 0, 0, 129, 138, 165, 171, 171, 239, 284, 287, 300, 341, 341, 384, 437, 488, 555, 726, 726, 739, 741, 868, 873, 1147, 1148, 1437, 1437, 1452, 1606], "ζ = 3/4": [76, 90, 119, 139, 148, 175, 194, 217, 241, 274, 289, 302, 343, 345, 390, 439, 479, 498, 717, 729, 733, 741, 870, 875, 1140, 1143, 1430, 1469, 1475, 1550], "ζ = 3/2": [94, 111, 121, 151, 166, 194, 212, 236, 257, 271, 319, 325, 331, 337, 409, 434, 442, 503, 707, 725, 736, 737, 867, 870, 1132, 1141, 1426, 1476, 1492, 1590]}, "(ζ, ζ, 0)": {"ζ = 0": [0, 0, 0, 129, 138, 165, 171, 171, 239, 284, 287, 300, 341, 341, 384, 437, 488, 555, 726, 726, 739, 741, 868, 873, 1147, 1148, 1437, 1437, 1452, 1606], "ζ = 1/3*": [108, 123, 144, 148, 186, 189, 249, 254, 266, 280, 282, 284, 358, 362, 405, 430, 452, 452, 716, 719, 732, 738, 868, 868, 1135, 1135, 1465, 1471, 1484, 1591], "ζ = 1/2": [94, 111, 121, 151, 166, 194, 212, 236, 257, 271, 319, 325, 331, 337, 409, 434, 442, 503, 707, 725, 736, 737, 867, 870, 1132, 1141, 1426, 1476, 1492, 1590]}, "(0, 0, ζ)": {"ζ = 0": [0, 0, 0, 129, 129, 171, 171, 203, 239, 285, 287, 287, 341, 341, 384, 437, 437, 540, 726, 726, 739, 739, 873, 893, 1148, 1149, 1437, 1437, 1452, 1452], "ζ = 3/4*": [37, 37, 63, 119, 119, 173, 173, 194, 240, 280, 288, 288, 338, 338, 387, 438, 438, 539, 726, 726, 739, 739, 874, 892, 1148, 1149, 1434, 1434, 1456, 1456], "ζ = 3/2": [61, 61, 97, 104, 104, 175, 175, 180, 241, 274, 290, 290, 337, 337, 391, 439, 439, 538, 726, 726, 740, 740, 875, 891, 1149, 1149, 1431, 1431, 1459, 1459]}}, "density_of_states": {"bin_width_cm-1": 100, "percent_of_modes": [4, 18, 15, 12, 10, 1, 0, 13, 7, 0, 0, 7, 0, 0, 10, 3, 0]}, "mean_frequency_cm-1": 591, "mean_frequency_by_element_cm-1": {"K": 138, "Al": 404, "C": 1034, "O": 550}, "debye_temperature_of_the_mean_frequency_K": 1134, "widest_gap_cm-1": 277, "branch_groups": [{"branches": 14, "range_cm-1": [0, 367], "kinetic_energy_percent": {"O": 64, "K": 21}}, {"branches": 1, "range_cm-1": [384, 409], "kinetic_energy_percent": {"O": 84, "C": 13}}, {"branches": 3, "range_cm-1": [430, 555], "kinetic_energy_percent": {"Al": 62, "O": 34}}, {"branches": 4, "range_cm-1": [707, 742], "kinetic_energy_percent": {"O": 89}}, {"branches": 2, "range_cm-1": [867, 893], "kinetic_energy_percent": {"C": 75, "O": 24}}, {"branches": 2, "range_cm-1": [1132, 1149], "kinetic_energy_percent": {"O": 99}}, {"branches": 4, "range_cm-1": [1426, 1606], "kinetic_energy_percent": {"C": 72, "O": 28}}], "zero_point_energy_meV_per_atom": 109.9, "vibrational_free_energy_meV_per_atom": {"50 K": 110, "100 K": 109, "200 K": 102, "298 K": 90, "600 K": 23, "1000 K": -114}, "vibrational_entropy_J_per_K_mol_atoms": {"50 K": 0.8, "100 K": 3.4, "200 K": 9.5, "298 K": 14.7, "600 K": 27.1, "1000 K": 38.2}, "isochoric_heat_capacity_J_per_K_mol_atoms": {"50 K": 2.0, "100 K": 6.0, "200 K": 11.5, "298 K": 14.9, "600 K": 20.3, "1000 K": 22.9}, "isochoric_specific_heat_at_298_K_J_per_g_K": 0.8, "mean_on_site_force_constant_N_per_m": {"K": 50, "Al": 302, "C": 926, "O": 431}, "rms_displacement_along_one_axis_at_298_K_Å": {"K": 0.115, "Al": 0.078, "C": 0.078, "O": 0.094}, "rms_displacement_along_one_axis_at_0_K_Å": {"K": 0.059, "Al": 0.046, "C": 0.049, "O": 0.058}, "rms_displacement_by_axis_at_298_K_Å": {"K": {"c": 0.104, "perpendicular to c": 0.12}, "Al": {"c": 0.098, "perpendicular to c": 0.066}, "C": {"c": 0.093, "perpendicular to c": 0.07}, "O": {"c": 0.116, "perpendicular to c": 0.08}}}, "structure": {"cell": {"a": 4.702, "c": 17.836}, "sites": [["K", "3a", 0, 0, 0], ["Al", "3b", 0, 0, 0.5], ["C", "6c", 0, 0, 0.2261], ["O", "18f", 0.0339, 0.4325, 0.8949]], "relaxed_in": "r²SCAN", "starting_structure": "a guess, made by putting other elements into another crystal's structure, and relaxing or resizing it with learned potentials"}, "ground_state": {"method": "r²SCAN", "program": "dft", "energy_above_hull_meV_per_atom": 0, "magnetic_order": "none"}, "notes_on_the_results": {"notes": ["The zone's boundary is listed only where a wave doubles the cell. The softest mode there has 66% of its kinetic energy on O, 18% on Al and 16% on C, and moves the atoms mostly perpendicular to c."]}, "run_times": {"this_property": ["r²SCAN single point, 51 runs: from 8 s (10 atoms, 128 k-points) to 32 s (20 atoms, 64 k-points) on 4 vCPUs (Intel Xeon), summing to 19 min.", "r²SCAN single point, 60 runs (40 atoms, 32 k-points): 8 to 33 s each on 16 vCPUs, summing to 18 min.", "r²SCAN DFPT permittivity and Born charges with their ground state (10 atoms, 81 k-points, further k-points of its own for the field's response): 7 s on 16 vCPUs (Intel Xeon).", "phonopy, phonon spectrum and thermal properties from given force constants (10 atoms): 6 s on 4 vCPUs (Intel Xeon).", "phonopy, phonon density of states from given force constants (10 atoms): 3 s on 4 vCPUs (Intel Xeon).", "phonopy, phonon dispersion from given force constants (10 atoms): 2 s on 4 vCPUs (Intel Xeon).", "Together these used 6.0 vCPU-hours."]}}